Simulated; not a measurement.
{"formula": "Ce5CmN6", "space_group": "C2/m", "property": "orbital make-up of the electronic states", "method": {"name": "r²SCAN, with Löwdin's projections of the states", "program": "our DFT code", "known_error": "In our tests on 61 crystals, our DFT code and VASP agreed within 0.05 eV on a centre and 1 point on a share nine times in ten, but another choice of orbitals often changes a share by 10 to 60% of itself, and typically moves a centre by 0.1 eV, or by 0.3 for an early metal's d and 0.7 for a metal's p."}, "notes": ["Our DFT code projects the states on free atoms' orbitals, made orthogonal by Löwdin's method, and our own script averages over energy, so counts and shares are approximate.", "A shell's centre is the mean energy of the middle 80% of its filled states, over all its element's atoms, and its marks are the means around their 10% and 90% points. Its count includes its share of the bonds, so a formally empty shell has one too.", "What a shell has below the lowest energy that is counted, as in the 2s bands of N, O and F, is left out, so its count can be short.", "Energies are from the Fermi level, and states are counted down to −12 eV. A shell may have gaps between its marks, so its centre is a mean and needn't be a level. Weight in a distant band can pull a mark far out, and the centre too.", "In reality the 5f states of Cm are much changed by spin–orbit coupling and by correlation, which are left out, so their figures are only a rough guide.", "Densities of states are of both spins, and are converged to about 5%, except beside narrow peaks and in dips. Those at the Fermi level are averaged over about 0.1 eV, so beside a steep edge they take in its tail.", "The rest of the states lies in shells that aren't named, such as most elements' outer s, or in no orbital, as between the atoms. Most metals' empty p shells aren't projected on, so their neighbours' counts and shares take in part of that weight.", "The d shells of Ce and Cm are wide enough to take in part of the neighbours' states, so their weight in the filled states and at the Fermi level can be too high.", "These states are calculated without spin–orbit coupling, which would split Ce 4f.", "The remaining notes are on the crystal's structure and ground state.", "Nearly all the compounds of Cm from which the hull is built are copies of like elements' compounds, so a missing competing phase is likelier than usual.", "r²SCAN leaves the 4f electron of trivalent Ce at the Fermi level, which can make an insulator a metal. A partly filled 4f shell has several states in r²SCAN, and a calculation can end in one that is up to 0.1 eV per atom above the lowest.", "r²SCAN can give a metal moments that are too large, or that the real one lacks, and can choose the wrong order."], "caution": "The crystal's structure or ground state is in some doubt; see the notes after the results.", "structure": {"cell": {"a": 6.212, "b": 10.754, "c": 6.211, "beta": 109.48}, "sites": [["Ce", "2a", 0, 0, 0], ["Ce", "4g", 0, 0.3335, 0], ["Ce", "4h", 0, 0.1667, 0.5], ["Cm", "2d", 0, 0.5, 0.5], ["N", "4i", 0.2498, 0, 0.7513], ["N", "8j", 0.2507, 0.3328, 0.7507]], "relaxed_in": "r²SCAN", "starting_structure": "a guess, made by putting other elements into another crystal's structure, with its cell estimated from like compounds, by learned potentials and a fit to DFT's volumes"}, "values": {"filled_shells": {"Ce 5d": {"electrons_per_atom": 1.6, "centre_eV": -2.77, "lower_mark_eV": -4.1, "upper_mark_eV": -0.6}, "Ce 4f": {"electrons_per_atom": 1.0, "centre_eV": -0.97, "lower_mark_eV": -3.0, "upper_mark_eV": -0.1}, "Cm 6d": {"electrons_per_atom": 1.5, "centre_eV": -2.71, "lower_mark_eV": -3.9, "upper_mark_eV": -0.5}, "Cm 5f": {"electrons_per_atom": 7.1, "centre_eV": -2.88, "lower_mark_eV": -3.6, "upper_mark_eV": -2.0}, "N 2p": {"electrons_per_atom": 3.9, "centre_eV": -2.88, "lower_mark_eV": -4.0, "upper_mark_eV": -1.9}}, "states_at_the_fermi_level_per_eV_per_atom": 0.89, "mean_states_per_eV_per_atom_in_ranges_from_the_fermi_level": {"−1.5 to 0 eV": 0.29, "−0.3 to 0 eV": 0.72, "0 to 0.3 eV": 0.72, "0 to 1.5 eV": 3.06}, "shares_at_the_fermi_level_percent": {"Ce 4f": 80, "Ce 5d": 14, "Cm 6d": 3, "N 2p": 2, "Cm 5f": 1, "the rest": 1}, "states_at_the_fermi_level_per_eV_per_atom_of_its_element": {"Ce 5d": 0.3, "Ce 4f": 1.7, "Cm 6d": 0.3, "Cm 5f": 0.1, "N 2p": 0.031}}, "ground_state": {"method": "r²SCAN", "program": "our DFT code", "energy_above_hull_meV_per_atom": 4, "magnetic_order": "ferrimagnetic", "kind_of_order_is_decided_in_this_method": false}, "notes_on_the_results": {"notes": ["Within 1.5 eV of the Fermi level the density of states, per eV and atom and averaged over about 0.1 eV, is highest (6.05) at +1.00 eV. Within 1.5 eV of the Fermi level it is lowest (0.016) at −1.20 eV.", "The remaining notes are on the crystal's structure and ground state.", "The magnetic order is undecided, since the lowest states are too close to rank with confidence."]}, "run_times": {"this_property": ["Our DFT code, r²SCAN single point with density of states (12 atoms, 294 k-points, 1,859-point k-mesh for the density of states, spin-polarised): 5.8 min on 16 vCPUs (Intel Xeon)."]}}